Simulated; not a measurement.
{"capacitor": "A film of polar (Pca2₁) Hf₀.₅Zr₀.₅O₂ (001), 8 cation planes thick, at the polar bulk's lattice, between Ti-ended TiN(111) electrodes, polarised upwards, with one added O atom between cation planes 5 and 6", "model": "It's a periodic stack at 0 K, which starts as one domain with abrupt, coherent interfaces, though the search may move their outermost anions. One slab of the electrode joins the film's top to the next image's bottom, which shorts the capacitor. The cell's area is 79.2 Å², each plane has 6 of the film's cations, and the electrodes are strained onto it. The alloy is one ordered arrangement, with the same composition in every layer, so its gap can differ from a random alloy's. Unless a change is named, the film starts stoichiometric, with each face ending in half of a plane of O, one for each outermost cation. Polarisation is counted from the cubic fluorite's, with every O kept between its two planes of cations.", "method": "Plane-wave PAW DFT in VASP 6.6.1 at 520 eV, with 2 irreducible k-points, Gaussian smearing of 0.15 eV and no spin. For each face the learned potential PET-MAD proposed structures, from a basin-hopping search of the registry and the outermost atoms' places, at one orientation of the electrode. Where it found several low ones, they were ranked by three DFT steps each, in a film of 6 cation planes whose middle was held as in the bulk. The whole stack's atoms and its third cell vector were then relaxed in r²SCAN+rVV10, with PET-MAD proposing the steps. Every other method is a single point on that structure. In that relaxed stack PET-MAD tried 24 places for the atom. PET-MAD can miss a charged form or a better site, so a last start was copied from the ion that DFT found in another of our calculations. After three DFT steps the potential's best starts, and then that one, had -0.57 eV (where the defect left its sort of site), 0.47 eV (where the defect left its sort of site) and 0.00 eV over the one that was relaxed in r²SCAN+rVV10, as a neutral cell. The defect repeats every 79 Å² (1.3×10¹⁴ cm⁻²), with its nearest image 5.2 Å away. A defect can trade electrons with the electrodes, and a charged one is then a sheet of charge, which can cost more than a dilute one would. The O comes from O₂ at 0 K, with no zero-point energy or correction of the molecule's binding. Where atoms took each other's sites, the defect is given where it ended. The bands' shifts are those of the electrostatic potential at the cations. A barrier is the distance from the Fermi level to the film's band edge, extrapolated to its outermost cations along the straight line of the electrostatic potential at its middle's atoms, whose slope is the field. In a polar (001) fluorite that line is fitted with a tail from each face, which falls to 31% a plane, so its field is the one that the middle would have without the faces' distortions. r²SCAN+rVV10's edges are those of a crystal that repeats the film's middle, on a Γ-centred mesh and without spin–orbit coupling. A layer's offset is null where it lacks a fifth or more of the bulk's anions.", "known_errors": "These energies have no measured values to be checked against. Faces of nearly the same energy can have very different barriers, and the search can miss a lower one. Between HfO₂, Hf₀.₅Zr₀.₅O₂ and ZrO₂ on one electrode, beyond the usual shift between those films, 30% of the barriers differed by over 0.25 eV (14% of their mean), and the worst by 2.5 eV, which can reverse the change on switching. So such a difference may come from the face that was found, and not from the film or electrode.", "numerical_checks": "The relaxation took 12 DFT points, and left a largest force of 0.036 eV/Å. A single point with spin ended with moments of up to 0.28 µB, on Ti, and an energy 0.075 eV a cell lower.", "doubts": ["Some of these results are doubtful; see the notes after them."], "the_film's_bulk": {"lattice": "stress-free", "atoms_in_its_cell": 12, "that_cell's_r²SCAN+rVV10_edges_A": [5.245, 5.035, 5.057], "angles_deg": [90.0, 90.0, 90.0], "gaps_eV": {"r²SCAN+rVV10": 4.59, "PBEsol": 4.03, "LDA": 3.97, "RPBE": 4.14, "TASK": 5.33, "HSE06": 5.75}, "the_polar_phase's_r²SCAN+rVV10_polarisation_across_the_film_uC_per_cm2": 54.7, "its_PBEsol_optical_permittivity": 5.22}, "the_electrodes": {"crystal": "rock-salt TiN", "face": "Ti-ended TiN(111)", "r²SCAN+rVV10_bulk_a_b_c_A": [4.222, 4.222, 4.222], "principal_strains_to_fit_the_film_percent": [1.4, 1.2], "atomic_planes": 7, "atoms_in_its_first_plane": {"Ti": 10}}, "energy_to_make_it_eV": {"r²SCAN+rVV10": -4.08, "PBEsol": -3.5, "LDA": -3.74, "RPBE": -3.37, "the_methods_agree_in_sign": "yes", "PBEsol_on_a_finer_k-mesh": -3.46, "r²SCAN+rVV10_with_spin": -4.05}, "without_the_defect": {"outcome": "It stays polar, with 90% of the bulk's polarisation across its middle, though at a face it became distorted.", "r²SCAN+rVV10_barriers_at_the_bottom_and_top_eV": {"for_electrons": [0.93, 0.39], "for_holes": [3.65, 4.19]}, "r²SCAN+rVV10_upward_field_MV_per_cm": -3.1}, "r²SCAN+rVV10_surroundings": {"the_moved_or_added_atom": {"height_above_the_bottom_cation_plane_A": 12.23, "its_nearest_atoms_A": "Hf 2.02; Zr 2.06; Hf 2.18; O 2.41; O 2.44; O 2.47; O 2.50; O 2.64", "Bader_charge_e": -1.27}, "electrons_that_the_electrode's_own_atoms_gain_at_the_bottom_and_top_by_Bader": [-0.07, 0.15], "cation_planes_from_the_bottom": {"height_A": [0.0, 2.49, 5.02, 7.55, 10.06, 12.57, 15.13, 17.52], "cations'_offset_above_their_layer's_anions_A": [null, 0.27, 0.28, 0.29, 0.29, 0.19, 0.09, null], "that_offset_in_the_bulk_A": [0.29, 0.29, 0.29, 0.29, 0.29, 0.29, 0.29, 0.29], "states_at_the_Fermi_level_per_eV_and_cation": [0.23, 0.012, 0.0016, 0.00021, 0.00072, 0.0077, 0.047, 0.29], "cations'_mean_Bader_charge_e": [2.2, 2.67, 2.67, 2.67, 2.67, 2.66, 2.65, 1.98], "that_offset_without_the_defect_A": [null, 0.25, 0.26, 0.26, 0.26, 0.26, 0.18, null], "the_defect's_shift_of_the_bands_against_the_Fermi_level_eV": [0.04, 0.11, 0.16, 0.19, 0.19, -0.04, -0.13, 0.05]}}, "r²SCAN+rVV10_structure": {"formula": "O97Hf24Zr24Ti40N30", "cell_A": [[5.245, 0.0, 0.0], [0.005, 15.105, 0.0], [1.405, -7.229, 30.032]], "only_these_atoms_are_printed": "those within 4.5 Å of the defect", "atoms_x_y_z_A": "O 4.69 10.89 8.18; O 3.98 8.54 8.83; O 1.31 8.96 8.87; Zr 2.53 12.58 10.01; Zr 2.55 7.57 10.06; Hf 5.13 9.96 10.15; O 3.19 10.72 10.44; O 0.70 11.79 10.46; O 0.84 6.50 10.91; O 4.06 13.50 11.34; O 4.07 8.36 11.36; O 1.51 8.90 11.39; O 1.41 13.94 11.40; O 4.88 10.55 12.23; Zr 2.96 9.88 12.54; Hf 0.20 12.46 12.57; Hf 0.31 7.69 12.65; O 2.08 11.63 13.14; O 3.98 13.80 13.81; O 1.35 13.89 13.94; O 4.09 8.68 13.96; O 1.44 8.98 14.01; O 4.50 11.51 14.44; Zr 2.72 12.55 15.00; Hf 0.03 9.86 15.36; O 1.60 11.15 16.10"}, "notes_on_the_results": {"doubts": ["Atoms near the defect ended up to 1.2 Å from their sites, so the energy includes their moving, and it may be spread over several sites.", "Atoms of the film over 6 Å from the defect moved by up to 0.8 Å, so the energy includes a change in the film itself.", "At one face or both, the electrode's atoms moved by a median of up to 0.6 Å against the film, so the energy includes its sliding or rearranging."]}, "run_times": ["r²SCAN+rVV10 relaxation of the film's bulk crystal in VASP (12 atoms): 974 s on 32 vCPUs (AMD EPYC).", "r²SCAN+rVV10, PBEsol, LDA, RPBE, TASK band edges of the film's bulk crystal in VASP (12 atoms): 110 s on 32 vCPUs (AMD EPYC).", "HSE06 band edges of the film's bulk crystal in VASP (12 atoms): 2,856 s on 32 vCPUs (AMD EPYC).", "r²SCAN+rVV10 Berry phases and PBEsol optical permittivity of the film's bulk crystal in VASP (12 atoms): 1,084 s on 32 vCPUs (AMD EPYC).", "r²SCAN+rVV10 relaxation of an electrode's bulk crystal in VASP (8 atoms): 752 s on 16 vCPUs (AMD EPYC).", "r²SCAN+rVV10 relaxation and single points of a molecule in VASP (2 atoms): 313 s on 16 vCPUs (AMD EPYC).", "search for an interface's structure with the learned potential PET-MAD, 2 runs (142 atoms): 795 to 835 s each on 32 vCPUs (AMD EPYC).", "first relaxation of a capacitor with the learned potential PET-MAD, 8 runs (178 to 214 atoms): 18 to 47 s each on 8 vCPUs (AMD EPYC, Intel Xeon).", "r²SCAN+rVV10 relaxation of a capacitor in VASP, with steps from PET-MAD, 13 runs (178 to 215 atoms): 3,230 to 9,263 s each on 32 vCPUs (AMD EPYC, Intel Xeon).", "search for a defect's site with the learned potential PET-MAD (214 atoms): 150 s on 32 vCPUs (AMD EPYC).", "r²SCAN+rVV10 single point of a capacitor in VASP, with Bader charges by critic2, 2 runs (214 to 215 atoms): 1,930 to 2,504 s each on 32 vCPUs (AMD EPYC, Intel Xeon).", "PBEsol, LDA, RPBE single points of a capacitor in VASP, 2 runs (214 to 215 atoms): 2,857 to 4,974 s each on 32 vCPUs (AMD EPYC, Intel Xeon).", "PBEsol single point of a capacitor in VASP, 2 runs (214 to 215 atoms): 2,644 to 3,536 s each on 32 vCPUs (AMD EPYC, Intel Xeon).", "r²SCAN+rVV10 single point of a capacitor with spin in VASP, 2 runs (214 to 215 atoms): 4,442 to 5,934 s each on 32 vCPUs (AMD EPYC).", "TASK single point of a capacitor in VASP (214 atoms): 1,863 s on 32 vCPUs (AMD EPYC).", "r²SCAN+rVV10 band edges and Berry phase of a crystal that repeats the film's middle in VASP (12 atoms): 80 s on 32 vCPUs (AMD EPYC)."]}